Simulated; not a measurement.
{"material": "amorphous Si₉₁Y₉ oxide", "family": "silicate, aluminate and oxynitride glasses", "design": {"Al": 0, "Mg": 0, "Sr": 0, "La": 0, "Y": 9, "Sc": 0, "Ta": 0, "Ti": 0, "nitrogen": 0}, "nominal_atomic_percent": {"Si": 30.8, "Y": 3.05, "O": 66.16}, "method": "One small cell of this glass, which a learned potential quenched from the melt. r²SCAN in the DFT code relaxed the atoms without spin, in a cell whose volume the potential had set, and HSE06 was run on the result. A gap lies between a cell's highest filled and lowest empty levels at Γ, so tail and defect states count. The formation energy is from the elements' crystals and O₂ and N₂ molecules, with no correction. The quench is many orders of magnitude faster than any real melt's, and the glass has no hydrogen or pores, so a deposited film may be denser or lighter. This composition may crystallise or unmix when it is really melted.", "check_against_measurements": "None of these values has been checked against measurements.", "atoms_in_the_cell": {"O": 53, "Si": 25, "Y": 2}, "shows_crystalline_order": false, "formation_energy_ev_per_atom": -2.957, "r2scan_gap_ev": 5.165, "hse06_gap_ev": 6.235, "relaxation": {"converged": true, "steps": 10, "energy_change_ev": -0.109, "largest_force_left_ev_per_angstrom": 0.045}, "structure_from_the_learned_potential": {"cubic_cell_side_angstrom": 10.637, "positions_angstrom": {"O": [[3.49, 7.161, 6.14], [5.674, 1.403, 7.917], [5.545, 5.919, 10.241], [3.453, 5.0, 8.978], [7.355, 10.443, 10.535], [5.057, 2.978, 3.813], [2.946, 1.073, 4.113], [7.791, 7.382, 3.979], [9.668, 4.025, 8.92], [5.927, 3.375, 6.218], [0.624, 9.334, 8.301], [5.209, 7.742, 3.986], [4.337, 0.794, 10.544], [7.54, 0.01, 4.491], [9.64, 0.411, 1.038], [0.132, 8.855, 0.212], [1.224, 5.416, 2.163], [4.287, 9.917, 8.353], [3.062, 9.041, 4.313], [9.51, 8.886, 2.553], [10.211, 4.1, 3.696], [9.596, 3.775, 6.269], [7.404, 1.251, 2.106], [1.888, 7.345, 9.367], [6.448, 6.182, 2.047], [6.752, 9.331, 2.206], [7.356, 7.719, 0.161], [7.89, 5.005, 10.622], [9.646, 10.371, 6.389], [0.201, 5.884, 7.287], [2.652, 7.739, 1.646], [10.469, 6.818, 4.078], [2.228, 2.324, 10.004], [4.674, 3.377, 10.581], [1.303, 3.626, 7.72], [9.577, 1.712, 4.668], [1.604, 10.418, 6.068], [7.719, 3.47, 4.316], [9.278, 6.174, 2.137], [3.115, 1.662, 7.657], [0.571, 1.224, 8.072], [1.166, 10.246, 2.271], [5.145, 0.438, 3.094], [6.014, 5.376, 4.488], [5.068, 9.054, 0.203], [7.196, 3.47, 8.476], [3.521, 5.298, 1.122], [8.327, 2.371, 10.538], [3.111, 6.28, 3.68], [2.522, 9.7, 10.282], [7.835, 1.56, 6.635], [4.31, 0.061, 5.967], [3.404, 2.069, 1.859]], "Si": [[6.702, 2.477, 7.326], [8.638, 0.69, 5.53], [1.257, 8.74, 9.697], [4.169, 1.766, 3.265], [10.446, 4.37, 7.532], [9.284, 3.308, 4.751], [6.871, 6.174, 0.469], [6.685, 9.125, 0.585], [8.262, 3.74, 9.669], [0.423, 10.483, 7.198], [6.178, 3.803, 4.69], [1.801, 2.242, 8.412], [3.62, 2.214, 0.24], [6.77, 0.092, 3.052], [10.527, 5.523, 3.021], [3.705, 7.481, 4.607], [8.197, 0.994, 0.695], [2.92, 10.454, 5.164], [4.355, 0.646, 7.464], [4.25, 4.96, 10.34], [9.209, 7.454, 3.202], [4.084, 9.97, 9.925], [6.372, 6.674, 3.589], [2.642, 6.219, 2.1], [10.481, 9.76, 1.544]], "Y": [[3.121, 9.692, 2.072], [2.303, 6.179, 7.682]]}}, "structure_relaxed_by_dft": {"cubic_cell_side_angstrom": 10.637, "positions_angstrom": {"O": [[3.508, 7.175, 6.15], [5.704, 1.359, 7.909], [5.52, 5.94, 10.234], [3.414, 4.95, 9.026], [7.332, 10.43, 10.547], [5.024, 3.017, 3.81], [2.959, 1.039, 4.085], [7.782, 7.371, 3.946], [9.636, 4.017, 8.914], [5.9, 3.344, 6.211], [0.67, 9.304, 8.282], [5.193, 7.719, 3.962], [4.392, 0.835, 10.476], [7.598, 0.003, 4.503], [9.67, 0.396, 0.918], [0.158, 8.804, 0.193], [1.203, 5.412, 2.138], [4.261, 9.901, 8.355], [3.069, 9.041, 4.304], [9.46, 8.886, 2.483], [10.178, 4.116, 3.681], [9.592, 3.823, 6.26], [7.497, 1.22, 2.121], [2.025, 7.389, 9.382], [6.417, 6.131, 2.053], [6.735, 9.347, 2.214], [7.329, 7.711, 0.201], [7.854, 4.992, 10.611], [9.672, 10.381, 6.4], [0.229, 5.884, 7.337], [2.569, 7.757, 1.665], [10.449, 6.834, 4.022], [2.249, 2.335, 10.021], [4.692, 3.409, 0.004], [1.289, 3.618, 7.744], [9.605, 1.731, 4.681], [1.627, 10.419, 6.075], [7.708, 3.45, 4.324], [9.261, 6.169, 2.093], [3.141, 1.675, 7.681], [0.61, 1.203, 8.095], [1.096, 10.24, 2.278], [5.218, 0.48, 3.15], [6.012, 5.382, 4.52], [5.038, 9.066, 0.219], [7.152, 3.479, 8.472], [3.527, 5.343, 1.152], [8.286, 2.365, 10.515], [3.063, 6.295, 3.696], [2.513, 9.762, 10.317], [7.868, 1.596, 6.627], [4.313, 0.062, 5.978], [3.435, 2.006, 1.85]], "Si": [[6.699, 2.473, 7.315], [8.678, 0.711, 5.542], [1.298, 8.735, 9.69], [4.192, 1.76, 3.267], [10.441, 4.386, 7.544], [9.281, 3.323, 4.756], [6.845, 6.161, 0.477], [6.656, 9.122, 0.597], [8.232, 3.74, 9.652], [0.453, 10.479, 7.213], [6.174, 3.801, 4.692], [1.817, 2.248, 8.433], [3.649, 2.223, 0.234], [6.824, 0.096, 3.07], [10.501, 5.529, 2.984], [3.706, 7.468, 4.623], [8.205, 0.979, 0.666], [2.937, 10.44, 5.167], [4.357, 0.634, 7.481], [4.228, 4.976, 10.368], [9.187, 7.45, 3.149], [4.074, 9.99, 9.928], [6.366, 6.659, 3.586], [2.606, 6.236, 2.117], [10.457, 9.734, 1.487]], "Y": [[3.045, 9.69, 2.087], [2.33, 6.171, 7.698]]}}, "run_times": ["a learned potential's quench at 7 K/ps in LAMMPS, 4 melts to a run, 4 runs (399 atoms): 3,320 to 3,396 s each on 4 vCPUs (AMD EPYC).", "a learned potential's quench of 6 small cells in LAMMPS (80 atoms): 174 s on 4 vCPUs (AMD EPYC).", "r²SCAN relaxation, 6 runs (80 to 82 atoms): 32 to 59 s each on 16 vCPUs (AMD EPYC, Intel Xeon).", "r²SCAN single point, 6 runs (80 to 82 atoms): 6 to 17 s each on 16 vCPUs (AMD EPYC).", "HSE06 single point, 6 runs (80 to 82 atoms): 14 to 21 s each on 16 vCPUs (AMD EPYC, Intel Xeon)."]}